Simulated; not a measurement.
{"material": "Pm-3m BaSnO₃(100) on P2₁/c As₂Se₃(010)", "family": "junctions of semiconductors and insulators", "design": {"substrate": "As2Se3", "film": "BaSnO3", "fit": 1}, "method": "One abrupt interface between two stoichiometric slabs in vacuum, at 0 K, with the film strained to the substrate. Indices are on the axes of each space group's standard setting. Each crystal was relaxed beforehand in r²SCAN+rVV10 in VASP. The learned potential PET-MAD ranked its faces and endings, and with D3 chose the arrangement, and but for magnetic metals and some other magnets set the film's thinning and inner displacements and each slab's far face, which DFT holds as they are. r²SCAN+rVV10 in our DFT code (PAW, 480 eV, dipole correction) relaxed up to 6 Å on each side of the interface, and the same atoms of each slab alone, for up to three pairs of endings. The values are those of the pair with the highest work of separation less the cost of its two cuts, which is the potential's less what the bare slabs gain in DFT. Band edges are those of the unstrained bulk crystals in HSE06, plus any spin–orbit shift from r²SCAN in VASP, lined up by the atoms' potentials in each slab's middle, and followed to the interface along any field there.", "check_against_measurements": {"summary": "The valence offsets were compared with published measurements on 103 pairs, whatever face was measured, and the conduction offsets on 40, many of them derived from measured gaps. They were 0.91 and 0.93 eV off (root mean square). Half of the valence offsets were within 0.38 eV, but 19 missed by over 1 eV, and the worst by 3.9 eV. Sorted afterwards, those with a face that is said to be made neutral by a partly filled plane, or with a warning of a field, did no better than predicting no change, and those with a gap of over 6 eV were about 1.2 eV off. The work and the dipole are unchecked. About a fifth of the library was added after this comparison: most of its magnets, ordered alloys and semimetals, every crystal of over 24 atoms, and those with Pr, Nd or a noble gas.", "properties": {"valence offset": {"bar": "missed, with a mean error in a change of 0.92 eV, against a bar of 0.35 and 1.76 for predicting no change", "least_change_taken_as_resolved": "0.95 eV"}, "conduction offset": {"bar": "missed, with a mean error in a change of 0.70 eV, against a bar of 0.35 and 1.42 for predicting no change", "least_change_taken_as_resolved": "0.95 eV"}}}, "warnings": ["Nothing tests how far the two crystals would react in time, or whether this interface could be grown. Other faces, endings or oxygen contents can give very different values."], "substrate": {"formula": "As2Se3", "space_group": "P2_1/c", "lattice_lengths_A": [4.306, 9.982, 12.828], "face": "(010)", "cells_in_the_ending": 1, "outer_planes_before_relaxing": "Se₂, As₂Se at 1.0 Å, As₂Se at 2.2 Å, Se₂ at 3.0 Å", "on_the_relaxed_bare_face": "each element's outermost atom lies at a depth of 0.0 Å for Se and 0.8 Å for As", "hse06_gap_eV": 1.96, "r2scan_rvv10_gap_without_spin_orbit_coupling_eV": 1.47, "spin_orbit_coupling_included": true, "bare_ionisation_energy_eV": 5.66, "bare_electron_affinity_eV": 3.69}, "film": {"formula": "BaSnO3", "space_group": "Pm-3m", "lattice_lengths_A": [4.123, 4.123, 4.123], "face": "(100)", "cells_in_the_ending": 1, "outer_planes_before_relaxing": "SnO₂, BaO at 2.1 Å", "on_the_relaxed_bare_face": "each element's outermost atom lies at a depth of 0.0 Å for O, 0.1 Å for Sn and 2.1 Å for Ba", "note": "The lattice lengths are the unstrained crystal's, and the bare levels the strained film's.", "hse06_gap_eV": 2.58, "r2scan_rvv10_gap_without_spin_orbit_coupling_eV": 1.63, "spin_orbit_coupling_included": true, "bare_ionisation_energy_eV": 7.06, "bare_electron_affinity_eV": 4.47}, "fit": "3 cells of BaSnO₃(100) on 1 of As₂Se₃(010), with [010] along [100], in 52.2 Å² and 125 atoms; the film is strained by +4.5% and −2.0% in the plane and −0.4% along its normal", "values": {"valence_offset_eV": -1.08, "conduction_offset_eV": -0.46, "work_of_separation_J_per_m2": 0.54, "shortest_distance_across_A": 2.75, "interface_dipole_eV": 0.32, "alignment": "staggered (type II), with the lower conduction edge in BaSnO₃ and the higher valence edge in As₂Se₃"}, "standard_errors": {}, "definitions": {"valence_offset_eV": "The film's valence edge less the substrate's.", "conduction_offset_eV": "The film's conduction edge less the substrate's.", "work_of_separation_J_per_m2": "The energy to part the interface into two relaxed slabs, with the film still strained.", "shortest_distance_across_A": "The shortest distance between an atom of the substrate and one of the film.", "interface_dipole_eV": "How far joining raises the film's levels against the substrate's, from where a common vacuum level puts them."}, "search": ["the learned potential PET-MAD, with D3's dispersion, relaxed 32 placings of 2 pairs of endings, and has a work of separation of 0.50 J/m² for this one", "As₂Se₃ ends, before relaxing and in one cell of its face, in Se₂, As₂Se at 1.0 Å, As₂Se at 2.2 Å, Se₂ at 3.0 Å", "BaSnO₃ ends, before relaxing and in one cell of its face, in SnO₂, BaO at 2.1 Å"], "other_endings": ["in the same DFT with BaSnO₃ ending in BaO, SnO₂ at 2.1 Å, which ranks 0.06 J/m² behind: valence offset −0.48 eV, conduction offset +0.14 eV, dipole −1.13 eV and work of separation 0.47 J/m², with a bare ionisation energy of 5.00 eV for BaSnO₃ and O–Se nearest across (its joined cell's furthest atom, of Se, moved 0.30 Å)"], "bonding": "shortest distance across 2.75 Å (O–Se, the film's atom first); contacts within 1.17 times their covalent radii and 0.7 Å of both atoms' shortest: none", "structure": {"cell_A": [[4.306, 0.0, 0.0], [-0.109, 12.122, 0.0], [0.0, 0.0, 57.6]], "symbols": "Se Se As As Se Se As As Se Se Se Se As As Se Se As As Se Se Se Se As As Se Se As As Se Se Se Se As As Se Se As As Se Se Se Se As As Se Se As As Se Se Ba O Sn O O Ba O Sn O O Ba O Sn O O Ba O Sn O O Ba O Sn O O Ba O Sn O O Ba O Sn O O Ba O Sn O O Ba O Sn O O Ba O Sn O O Ba O Sn O O Ba O Sn O O Ba O Sn O O Ba O Sn O O Ba O Sn O O", "substrate_atoms": 50, "positions_from_the_learned_potential_A": [[2.31, 10.37, 6.94], [2.38, 4.96, 7.09], [3.85, 12.05, 7.79], [3.94, 3.3, 7.93], [0.33, 7.64, 7.98], [2.53, 1.57, 8.92], [1.75, 9.35, 9.02], [1.75, 6.02, 9.14], [0.17, 11.0, 9.84], [0.22, 4.33, 10.02], [4.12, 7.92, 11.92], [4.18, 1.18, 12.2], [2.62, 6.2, 12.77], [2.61, 2.86, 12.99], [1.81, 10.65, 13.03], [4.01, 4.59, 13.99], [0.4, 8.92, 14.04], [0.52, 0.13, 14.26], [1.97, 7.25, 14.82], [2.02, 1.86, 15.1], [2.17, 10.26, 16.91], [2.23, 4.88, 17.2], [3.68, 11.99, 17.76], [3.8, 3.2, 17.98], [0.18, 7.53, 18.02], [2.39, 1.47, 18.98], [1.59, 9.26, 19.03], [1.58, 5.93, 19.25], [0.02, 10.94, 19.81], [0.07, 4.2, 20.1], [4.12, 7.92, 21.9], [4.18, 1.18, 22.19], [2.62, 6.2, 22.75], [2.61, 2.86, 22.97], [1.81, 10.65, 23.01], [4.01, 4.59, 23.97], [0.4, 8.92, 24.02], [0.52, 0.13, 24.24], [1.97, 7.25, 24.8], [2.02, 1.86, 25.09], [2.37, 10.3, 27.03], [2.42, 4.96, 27.13], [3.88, 12.04, 27.81], [3.97, 3.25, 27.85], [0.35, 7.62, 28.26], [2.57, 1.55, 29.01], [1.75, 9.38, 29.19], [1.79, 5.9, 29.25], [0.23, 11.08, 29.91], [0.28, 4.18, 29.97], [0.69, 7.61, 50.52], [2.86, 5.59, 50.66], [2.86, 5.59, 48.64], [0.71, 5.59, 48.63], [2.84, 7.61, 48.59], [0.69, 7.61, 46.54], [2.86, 5.59, 46.58], [2.86, 5.59, 44.53], [0.71, 5.59, 44.53], [2.84, 7.61, 44.53], [0.69, 7.61, 42.47], [2.86, 5.59, 42.47], [2.86, 5.59, 40.42], [0.71, 5.59, 40.42], [2.84, 7.61, 40.42], [0.69, 7.61, 38.37], [2.86, 5.59, 38.37], [2.86, 5.59, 36.33], [0.71, 5.6, 36.32], [2.85, 7.61, 36.33], [0.7, 7.61, 34.26], [2.87, 5.65, 34.28], [2.88, 5.61, 32.28], [0.72, 5.6, 32.28], [2.85, 7.62, 32.13], [0.73, 3.57, 50.52], [2.89, 1.55, 50.66], [2.9, 1.55, 48.64], [0.74, 1.55, 48.63], [2.88, 3.57, 48.59], [0.72, 3.57, 46.54], [2.9, 1.55, 46.58], [2.9, 1.55, 44.53], [0.74, 1.55, 44.53], [2.88, 3.57, 44.53], [0.73, 3.57, 42.47], [2.9, 1.55, 42.47], [2.9, 1.55, 40.42], [0.74, 1.55, 40.42], [2.88, 3.57, 40.42], [0.73, 3.57, 38.37], [2.9, 1.55, 38.37], [2.89, 1.55, 36.32], [0.74, 1.55, 36.32], [2.88, 3.57, 36.3], [0.72, 3.56, 34.24], [2.88, 1.54, 34.27], [2.87, 1.55, 32.24], [0.72, 1.55, 32.29], [2.84, 3.59, 32.3], [0.66, 11.65, 50.52], [2.82, 9.63, 50.66], [2.82, 9.63, 48.64], [0.67, 9.63, 48.63], [2.81, 11.65, 48.59], [0.65, 11.65, 46.54], [2.82, 9.64, 46.58], [2.83, 9.63, 44.53], [0.67, 9.63, 44.53], [2.81, 11.65, 44.53], [0.65, 11.65, 42.47], [2.83, 9.63, 42.47], [2.83, 9.63, 40.42], [0.67, 9.63, 40.42], [2.81, 11.65, 40.42], [0.65, 11.65, 38.37], [2.83, 9.63, 38.37], [2.83, 9.63, 36.33], [0.68, 9.63, 36.32], [2.81, 11.65, 36.3], [0.65, 11.66, 34.24], [2.84, 9.59, 34.27], [2.84, 9.62, 32.27], [0.69, 9.63, 32.24], [2.77, 11.64, 32.28]], "relaxed_positions_A": [[2.31, 10.37, 6.94], [2.38, 4.96, 7.09], [3.85, 12.05, 7.79], [3.94, 3.3, 7.93], [0.33, 7.64, 7.98], [2.53, 1.57, 8.92], [1.75, 9.35, 9.02], [1.75, 6.02, 9.14], [0.17, 11.0, 9.84], [0.22, 4.33, 10.02], [4.12, 7.92, 11.92], [4.18, 1.18, 12.2], [2.62, 6.2, 12.77], [2.61, 2.86, 12.99], [1.81, 10.65, 13.03], [4.01, 4.59, 13.99], [0.4, 8.92, 14.04], [0.52, 0.13, 14.26], [1.97, 7.25, 14.82], [2.02, 1.86, 15.1], [2.17, 10.26, 16.91], [2.23, 4.88, 17.2], [3.68, 11.99, 17.76], [3.8, 3.2, 17.98], [0.18, 7.53, 18.02], [2.39, 1.47, 18.98], [1.59, 9.26, 19.03], [1.58, 5.93, 19.25], [0.02, 10.94, 19.81], [0.07, 4.2, 20.1], [4.12, 7.92, 21.9], [4.18, 1.18, 22.19], [2.62, 6.2, 22.75], [2.61, 2.86, 22.97], [1.81, 10.65, 23.01], [4.01, 4.59, 23.97], [0.4, 8.92, 24.02], [0.52, 0.13, 24.24], [1.97, 7.25, 24.8], [2.02, 1.86, 25.09], [2.37, 10.26, 27.05], [2.43, 4.94, 27.16], [3.87, 12.01, 27.81], [3.98, 3.23, 27.85], [0.36, 7.58, 28.23], [2.58, 1.53, 29.03], [1.73, 9.34, 29.19], [1.78, 5.88, 29.28], [0.22, 11.07, 29.91], [0.29, 4.14, 29.98], [0.69, 7.61, 50.5], [2.86, 5.59, 50.64], [2.86, 5.59, 48.62], [0.71, 5.59, 48.61], [2.84, 7.61, 48.57], [0.69, 7.61, 46.52], [2.86, 5.6, 46.56], [2.86, 5.6, 44.51], [0.71, 5.6, 44.51], [2.84, 7.62, 44.51], [0.69, 7.62, 42.46], [2.86, 5.6, 42.46], [2.86, 5.6, 40.4], [0.71, 5.6, 40.4], [2.84, 7.62, 40.4], [0.69, 7.62, 38.35], [2.86, 5.6, 38.35], [2.86, 5.6, 36.31], [0.71, 5.6, 36.31], [2.84, 7.62, 36.32], [0.7, 7.62, 34.24], [2.87, 5.66, 34.27], [2.87, 5.61, 32.26], [0.72, 5.6, 32.28], [2.84, 7.62, 32.13], [0.73, 3.57, 50.5], [2.89, 1.55, 50.64], [2.9, 1.55, 48.62], [0.74, 1.55, 48.61], [2.88, 3.57, 48.57], [0.72, 3.57, 46.52], [2.9, 1.56, 46.56], [2.9, 1.55, 44.51], [0.74, 1.55, 44.51], [2.88, 3.57, 44.51], [0.73, 3.57, 42.46], [2.9, 1.55, 42.46], [2.9, 1.55, 40.4], [0.74, 1.55, 40.4], [2.88, 3.57, 40.4], [0.73, 3.57, 38.35], [2.9, 1.55, 38.35], [2.89, 1.55, 36.3], [0.74, 1.55, 36.31], [2.88, 3.58, 36.29], [0.72, 3.56, 34.23], [2.88, 1.54, 34.25], [2.87, 1.55, 32.21], [0.71, 1.55, 32.28], [2.83, 3.59, 32.31], [0.65, 11.66, 50.5], [2.82, 9.63, 50.64], [2.82, 9.63, 48.62], [0.67, 9.64, 48.61], [2.81, 11.65, 48.57], [0.65, 11.65, 46.52], [2.82, 9.64, 46.56], [2.82, 9.64, 44.51], [0.67, 9.64, 44.51], [2.81, 11.66, 44.51], [0.65, 11.66, 42.46], [2.82, 9.64, 42.46], [2.82, 9.64, 40.4], [0.67, 9.64, 40.4], [2.81, 11.66, 40.4], [0.65, 11.66, 38.35], [2.82, 9.64, 38.35], [2.83, 9.64, 36.31], [0.67, 9.63, 36.3], [2.8, 11.65, 36.29], [0.65, 11.67, 34.22], [2.84, 9.58, 34.26], [2.84, 9.62, 32.26], [0.69, 9.63, 32.24], [2.77, 11.64, 32.28]], "largest_force_eV_per_A": 0.058}, "run_times": ["structure search with the learned potential PET-MAD and D3 (125 atoms): 223 s on 16 vCPUs (Intel Xeon).", "r²SCAN+rVV10 potentials and edges of a bulk crystal in our DFT code, 2 runs (5 to 20 atoms): 7 to 8 s each on 16 vCPUs (AMD EPYC).", "HSE06 band edges of a bulk crystal in our DFT code, 2 runs (5 to 20 atoms): 6 to 35 s each on 16 vCPUs (AMD EPYC).", "r²SCAN+rVV10 relaxation of a slab in our DFT code, 5 runs (50 to 125 atoms): 57 to 508 s each on 16 vCPUs (AMD EPYC).", "r²SCAN+rVV10 single point of a slab in our DFT code, 5 runs (50 to 125 atoms): 30 to 304 s each on 16 vCPUs (AMD EPYC, Intel Xeon)."]}